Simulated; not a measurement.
{"formula": "GaIrSe3", "space_group": "Pnma", "property": "infrared spectrum", "method": {"name": "r²SCAN, from the harmonic vibrations at Γ and the Born charges", "program": "dft", "known_error": "In our tests of r²SCAN on 200 measured infrared and Raman lines of 41 crystals, half of the frequencies were within 1.6% and nine in ten within 7%, soft ones worst, but no intensity was compared with a measurement."}, "notes": ["By symmetry, the optical modes are 10Ag + 5B1g + 10B2g + 5B3g, seen in Raman spectra alone; 9B1u + 4B2u + 9B3u, seen in infrared spectra alone; and 5Au, seen in neither.", "Only a few kinds of bond are examined in naming a mode's motion, so it may also stretch others.", "The lines are at their harmonic, transverse frequencies. Stability away from Γ wasn't calculated. Intensities are areas, averaged over directions and for a mole of the formula as it's written. A relative one has the largest as 100, and is null where symmetry forbids the line. Brackets give the direction of the field that is absorbed. Only the main shares of the kinetic energy are given.", "The values leave out spin–orbit coupling.", "The remaining notes are on the crystal's structure and ground state.", "The gap in r²SCAN is typically 20 to 30% too narrow, by our tests."], "values": {"infrared_active_lines": 22, "strongest_line_cm-1": 237, "its_intensity_km_per_mol": 106, "total_intensity_km_per_mol": 430, "highest_polar_longitudinal_frequency_cm-1": 290, "lines": [{"frequency_cm-1": 21, "symmetry": "Ag", "relative_intensity": null, "raman_active": true, "kinetic_energy": "Se 51%, Ga 28%, Ir 21%"}, {"frequency_cm-1": 37, "symmetry": "Au", "relative_intensity": null, "raman_active": false, "kinetic_energy": "Se 46%, Ir 45%"}, {"frequency_cm-1": 50, "symmetry": "B3u (∥ a)", "relative_intensity": 0, "raman_active": false, "kinetic_energy": "Se 49%, Ir 34%, Ga 18%"}, {"frequency_cm-1": 51, "symmetry": "B1g", "relative_intensity": null, "raman_active": true, "kinetic_energy": "Se 49%, Ga 31%, Ir 19%"}, {"frequency_cm-1": 57, "symmetry": "B3g", "relative_intensity": null, "raman_active": true, "kinetic_energy": "Se 46%, Ga 35%, Ir 19%"}, {"frequency_cm-1": 57, "symmetry": "B1u (∥ c)", "relative_intensity": 0, "raman_active": false, "kinetic_energy": "Se 54%, Ir 32%"}, {"frequency_cm-1": 57, "symmetry": "B2g", "relative_intensity": null, "raman_active": true, "kinetic_energy": "Se 56%, Ga 33%"}, {"frequency_cm-1": 70, "symmetry": "B1u (∥ c)", "relative_intensity": 0, "raman_active": false, "kinetic_energy": "Se 53%, Ir 24%, Ga 23%"}, {"frequency_cm-1": 76, "symmetry": "Au", "relative_intensity": null, "raman_active": false, "kinetic_energy": "Se 49%, Ga 43%"}, {"frequency_cm-1": 82, "symmetry": "B2g", "relative_intensity": null, "raman_active": true, "kinetic_energy": "Se 48%, Ir 44%"}, {"frequency_cm-1": 83, "symmetry": "B3u (∥ a)", "relative_intensity": 0, "raman_active": false, "kinetic_energy": "Se 59%, Ir 21%, Ga 20%"}, {"frequency_cm-1": 85, "symmetry": "Ag", "relative_intensity": null, "raman_active": true, "kinetic_energy": "Se 50%, Ga 25%, Ir 25%"}, {"frequency_cm-1": 91, "symmetry": "B2u (∥ b)", "relative_intensity": 10, "raman_active": false, "kinetic_energy": "Se 44%, Ga 40%, Ir 15%"}, {"frequency_cm-1": 102, "symmetry": "B3g", "relative_intensity": null, "raman_active": true, "kinetic_energy": "Se 46%, Ir 35%, Ga 19%"}, {"frequency_cm-1": 105, "symmetry": "B1g", "relative_intensity": null, "raman_active": true, "kinetic_energy": "Se 41%, Ir 36%, Ga 23%"}, {"frequency_cm-1": 111, "symmetry": "Ag", "relative_intensity": null, "raman_active": true, "kinetic_energy": "Se 50%, Ir 36%"}, {"frequency_cm-1": 111, "symmetry": "B2g", "relative_intensity": null, "raman_active": true, "kinetic_energy": "Se 54%, Ir 32%"}, {"frequency_cm-1": 130, "symmetry": "B3u (∥ a)", "relative_intensity": 36, "raman_active": false, "kinetic_energy": "Se 54%, Ga 36%"}, {"frequency_cm-1": 143, "symmetry": "B1u (∥ c)", "relative_intensity": 65, "raman_active": false, "kinetic_energy": "Se 55%, Ga 38%"}, {"frequency_cm-1": 152, "symmetry": "B2g", "relative_intensity": null, "raman_active": true, "kinetic_energy": "Se 73%, Ga 25%"}, {"frequency_cm-1": 156, "symmetry": "Ag", "relative_intensity": null, "raman_active": true, "kinetic_energy": "Se 71%, Ga 24%"}, {"frequency_cm-1": 171, "symmetry": "B2u (∥ b)", "relative_intensity": 12, "raman_active": false, "kinetic_energy": "Se 95%", "motion": "stretches Ir–Se"}, {"frequency_cm-1": 173, "symmetry": "Au", "relative_intensity": null, "raman_active": false, "kinetic_energy": "Se 94%", "motion": "stretches Ir–Se"}, {"frequency_cm-1": 178, "symmetry": "B1g", "relative_intensity": null, "raman_active": true, "kinetic_energy": "Se 84%, Ir 15%", "motion": "stretches Ir–Se"}, {"frequency_cm-1": 178, "symmetry": "B1u (∥ c)", "relative_intensity": 4, "raman_active": false, "kinetic_energy": "Se 79%, Ir 19%", "motion": "stretches Ir–Se"}, {"frequency_cm-1": 179, "symmetry": "B3g", "relative_intensity": null, "raman_active": true, "kinetic_energy": "Se 83%, Ir 17%", "motion": "stretches Ir–Se"}, {"frequency_cm-1": 184, "symmetry": "B3u (∥ a)", "relative_intensity": 7, "raman_active": false, "kinetic_energy": "Se 75%, Ir 24%", "motion": "stretches Ir–Se"}, {"frequency_cm-1": 192, "symmetry": "Ag", "relative_intensity": null, "raman_active": true, "kinetic_energy": "Ir 52%, Se 39%", "motion": "stretches Ir–Se"}, {"frequency_cm-1": 192, "symmetry": "B2g", "relative_intensity": null, "raman_active": true, "kinetic_energy": "Ir 56%, Se 36%", "motion": "stretches Ir–Se"}, {"frequency_cm-1": 199, "symmetry": "Ag", "relative_intensity": null, "raman_active": true, "kinetic_energy": "Se 71%, Ir 29%", "motion": "stretches Ir–Se"}, {"frequency_cm-1": 200, "symmetry": "B3u (∥ a)", "relative_intensity": 1, "raman_active": false, "kinetic_energy": "Se 78%, Ir 21%", "motion": "stretches Ir–Se"}, {"frequency_cm-1": 200, "symmetry": "B2g", "relative_intensity": null, "raman_active": true, "kinetic_energy": "Se 74%, Ir 25%", "motion": "stretches Ir–Se"}, {"frequency_cm-1": 202, "symmetry": "B1u (∥ c)", "relative_intensity": 2, "raman_active": false, "kinetic_energy": "Se 68%, Ir 30%", "motion": "stretches Ir–Se"}, {"frequency_cm-1": 207, "symmetry": "B2g", "relative_intensity": null, "raman_active": true, "kinetic_energy": "Se 73%, Ir 27%", "motion": "stretches Ir–Se"}, {"frequency_cm-1": 210, "symmetry": "Ag", "relative_intensity": null, "raman_active": true, "kinetic_energy": "Se 70%, Ir 29%", "motion": "stretches Ir–Se"}, {"frequency_cm-1": 212, "symmetry": "B3u (∥ a)", "relative_intensity": 5, "raman_active": false, "kinetic_energy": "Se 67%, Ga 18%"}, {"frequency_cm-1": 213, "symmetry": "B1u (∥ c)", "relative_intensity": 2, "raman_active": false, "kinetic_energy": "Se 74%, Ir 19%", "motion": "stretches Ir–Se"}, {"frequency_cm-1": 223, "symmetry": "B3g", "relative_intensity": null, "raman_active": true, "kinetic_energy": "Se 71%, Ir 29%", "motion": "stretches Ir–Se"}, {"frequency_cm-1": 224, "symmetry": "Ag", "relative_intensity": null, "raman_active": true, "kinetic_energy": "Se 84%, Ga 16%"}, {"frequency_cm-1": 225, "symmetry": "B1g", "relative_intensity": null, "raman_active": true, "kinetic_energy": "Se 71%, Ir 29%", "motion": "stretches Ir–Se"}, {"frequency_cm-1": 226, "symmetry": "B2g", "relative_intensity": null, "raman_active": true, "kinetic_energy": "Se 87%"}, {"frequency_cm-1": 226, "symmetry": "Au", "relative_intensity": null, "raman_active": false, "kinetic_energy": "Se 53%, Ir 28%, Ga 18%", "motion": "stretches Ir–Se"}, {"frequency_cm-1": 226, "symmetry": "B2u (∥ b)", "relative_intensity": 24, "raman_active": false, "kinetic_energy": "Se 58%, Ir 24%, Ga 19%", "motion": "stretches Ir–Se"}, {"frequency_cm-1": 233, "symmetry": "B1g", "relative_intensity": null, "raman_active": true, "kinetic_energy": "Se 54%, Ga 46%", "motion": "stretches Ga–Se"}, {"frequency_cm-1": 233, "symmetry": "B3g", "relative_intensity": null, "raman_active": true, "kinetic_energy": "Se 54%, Ga 46%", "motion": "stretches Ga–Se"}, {"frequency_cm-1": 233, "symmetry": "B1u (∥ c)", "relative_intensity": 0, "raman_active": false, "kinetic_energy": "Se 69%, Ir 19%", "motion": "stretches Ir–Se"}, {"frequency_cm-1": 236, "symmetry": "B3u (∥ a)", "relative_intensity": 8, "raman_active": false, "kinetic_energy": "Se 63%, Ir 28%", "motion": "stretches Ir–Se"}, {"frequency_cm-1": 236, "symmetry": "Au", "relative_intensity": null, "raman_active": false, "kinetic_energy": "Se 58%, Ga 29%", "motion": "stretches Ga–Se"}, {"frequency_cm-1": 237, "symmetry": "B2u (∥ b)", "relative_intensity": 100, "raman_active": false, "kinetic_energy": "Se 55%, Ga 27%, Ir 17%", "motion": "stretches Ga–Se and Ir–Se"}, {"frequency_cm-1": 251, "symmetry": "Ag", "relative_intensity": null, "raman_active": true, "kinetic_energy": "Se 53%, Ga 43%", "motion": "stretches Ga–Se"}, {"frequency_cm-1": 255, "symmetry": "B1u (∥ c)", "relative_intensity": 14, "raman_active": false, "kinetic_energy": "Se 46%, Ga 46%", "motion": "stretches Ga–Se"}, {"frequency_cm-1": 258, "symmetry": "B3u (∥ a)", "relative_intensity": 3, "raman_active": false, "kinetic_energy": "Se 57%, Ga 38%", "motion": "stretches Ga–Se"}, {"frequency_cm-1": 260, "symmetry": "B2g", "relative_intensity": null, "raman_active": true, "kinetic_energy": "Ga 51%, Se 47%", "motion": "stretches Ga–Se"}, {"frequency_cm-1": 277, "symmetry": "B3u (∥ a)", "relative_intensity": 64, "raman_active": false, "kinetic_energy": "Se 51%, Ga 46%", "motion": "stretches Ga–Se"}, {"frequency_cm-1": 279, "symmetry": "Ag", "relative_intensity": null, "raman_active": true, "kinetic_energy": "Se 60%, Ga 40%", "motion": "stretches Ga–Se"}, {"frequency_cm-1": 285, "symmetry": "B1u (∥ c)", "relative_intensity": 47, "raman_active": false, "kinetic_energy": "Se 54%, Ga 43%", "motion": "stretches Ga–Se"}, {"frequency_cm-1": 289, "symmetry": "B2g", "relative_intensity": null, "raman_active": true, "kinetic_energy": "Se 52%, Ga 47%", "motion": "stretches Ga–Se"}]}, "structure": {"cell": {"a": 10.218, "b": 3.805, "c": 12.641}, "sites": [["Ga", "4c", 0.2481, 0.25, 0.2077], ["Ir", "4c", 0.4035, 0.25, 0.8945], ["Se", "4c", 0.2605, 0.25, 0.3979], ["Se", "4c", 0.3981, 0.25, 0.6947], ["Se", "4c", 0.4392, 0.25, 0.0905]], "relaxed_in": "r²SCAN", "starting_structure": "a guess, made by putting other elements into another crystal's structure, and relaxing or resizing it with learned potentials"}, "ground_state": {"method": "r²SCAN", "program": "dft", "energy_above_hull_meV_per_atom": 0, "magnetic_order": "none"}, "notes_on_the_results": {"notes": ["The Born charges, as means over directions and each element's atoms, are 2.33 for Ga, −0.33 for Ir and −0.67 for Se. A line's dipole needn't follow from the mean Born charges, since their principal values run from 0.34 to 4.05 for Ga, from −1.07 to 0.57 for Ir and from −1.87 to 0.28 for Se."]}, "run_times": {"this_property": ["r²SCAN DFPT Γ-point phonons, permittivity and Born charges with their ground state (20 atoms, 40 k-points, further k-points of its own for the field's response): 7.3 min on 16 vCPUs (Intel Xeon)."]}}